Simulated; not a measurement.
{"formula": "V2P5", "space_group": "Pnma", "property": "magnetic ground state among collinear orders", "method": {"name": "r²SCAN", "program": "dft", "known_error": "On metals of V to Ni other than oxides and halides in our tests, it told rightly whether a magnet has a net moment or is an antiferromagnet in 82 of 96, made strong magnets' net moments 14% too large on average, and gave moments to 13 of 22 that have no magnetic order. Its competing phases and elements may have used any of our builds. Put on one zero, their energies agreed within 0.13 meV per atom in nine of ten, but about one magnetic run in fifty ended in another state."}, "notes": ["The moments are spins alone, and a site's is that within a sphere whose radius is about 0.4 of its atom's shortest bond.", "A label such as V1 counts that element's sites, in the structure's order.", "Plain r²SCAN's moments in the antiferromagnetic metals that we tested were about right where the measured ones are large, but 1 to 2 μB too high where those are about 2 μB or less. Plain r²SCAN also gives moments, small or large, to many metals that have no magnetic order."], "caution": "Some of these results are doubtful; see the notes after them.", "structure": {"cell": {"a": 15.947, "b": 3.221, "c": 7.604}, "sites": [["V", "4c", 0.0952, 0.25, 0.1638], ["V", "4c", 0.2727, 0.25, 0.1756], ["P", "4c", 0.0198, 0.25, 0.8839], ["P", "4c", 0.0419, 0.25, 0.4546], ["P", "4c", 0.1202, 0.25, 0.6848], ["P", "4c", 0.3111, 0.25, 0.8476], ["P", "4c", 0.3126, 0.25, 0.4991]], "relaxed_in": "r²SCAN", "starting_structure": "a guess, made by putting other elements into another crystal's structure, and relaxing or resizing it with learned potentials"}, "values": {"magnetic_order": "antiferromagnetic", "kind_of_order_is_decided_in_this_method": false, "net_moment_μB_per_formula_unit": 0.0, "site_moments_μB": {"V1": [0.33, -0.33], "V2": [0.24, -0.24]}, "list_of_orders": [{"order": "spins opposed in none of the V2–V2 pairs at 4.19 Å and all of the V1–V1 pairs at 4.24 Å", "energy_meV_per_magnetic_atom": -0.9}, {"order": "the ground state's order (spins opposed in all of the V2–V2 pairs at 4.19 Å and all of the V1–V1 pairs at 4.24 Å)", "energy_meV_per_magnetic_atom": -0.7}, {"order": "spins opposed in half of the V2–V2 pairs at 4.19 Å and half of the V1–V1 pairs at 4.24 Å", "energy_meV_per_magnetic_atom": -0.5}, {"order": "parallel spins", "energy_meV_per_magnetic_atom": 0}]}, "ground_state": {"method": "r²SCAN", "program": "dft", "energy_above_hull_meV_per_atom": 63}, "notes_on_the_results": {"notes": ["By their coarse meshes of k-points, the list's energies can be several meV off.", "The magnetic order is undecided, since the lowest states are too close to rank with confidence. One of them has a net moment of 0.5 μB per formula unit, and the values are for another. Spins are parallel out to 3.22 Å, and opposed in all of the V2–V2 pairs at 4.19 Å and in all of the V1–V1 pairs at 4.24 Å. The spins form alternating (010) layers, 1.6 Å apart. DFT often gives a metal weak moments that the real one lacks, so this one's may not be real.", "This is the lowest state found from 45 collinear starts. The list's distances and energies, per V, are from rougher runs with fewer k-points, on the structure relaxed from parallel spins. With the full k-points, and relaxed only where that promised a gain, this state lies 1.3 meV per V below parallel spins. Relaxing this order promised next to no gain, so its structure is the one to which the parallel start relaxed. The order that is lowest in the list has no final run to set against this one, so the pattern of the opposed spins is in doubt. The list leaves out further states, from +0.1 up."]}}